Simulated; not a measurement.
{"formula": "NiIr2Se4", "space_group": "Fd-3m", "property": "orbital make-up of the electronic states", "method": {"name": "r²SCAN, with Löwdin's projections of the states", "program": "our DFT code", "known_error": "In our tests on 61 crystals, our DFT code and VASP agreed within 0.05 eV on a centre and 1 point on a share nine times in ten, but another choice of orbitals often changes a share by 10 to 60% of itself, and typically moves a centre by 0.1 eV, or by 0.3 for an early metal's d and 0.7 for a metal's p."}, "notes": ["Our DFT code projects the states on free atoms' orbitals, made orthogonal by Löwdin's method, and our own script averages over energy, so counts and shares are approximate.", "A shell's centre is the mean energy of the middle 80% of its filled states, over all its element's atoms, and its marks are the means around their 10% and 90% points. Its count includes its share of the bonds, so a formally empty shell has one too.", "Energies are from the Fermi level, and states are counted down to −12 eV, or −17 for Se 4p. A shell may have gaps between its marks, so its centre is a mean and needn't be a level. Weight in a distant band can pull a mark far out, and the centre too.", "Densities of states are of both spins, and are converged to about 5%, except beside narrow peaks and in dips. Those at the Fermi level are averaged over about 0.1 eV, so beside a steep edge they take in its tail.", "The rest of the states lies in shells that aren't named, such as most elements' outer s, or in no orbital, as between the atoms. Most metals' empty p shells aren't projected on, so their neighbours' counts and shares take in part of that weight.", "These states are calculated without spin–orbit coupling, which would split Ir 5d and Se 4p."], "values": {"filled_shells": {"Ni 3d": {"electrons_per_atom": 8.8, "centre_eV": -1.54, "lower_mark_eV": -3.5, "upper_mark_eV": -0.5}, "Ir 5d": {"electrons_per_atom": 7.7, "centre_eV": -2.91, "lower_mark_eV": -5.7, "upper_mark_eV": -1.0}, "Se 4p": {"electrons_per_atom": 4.3, "centre_eV": -4.41, "lower_mark_eV": -6.6, "upper_mark_eV": -1.3}}, "states_at_the_fermi_level_per_eV_per_atom": 0.52, "mean_states_per_eV_per_atom_in_ranges_from_the_fermi_level": {"−1.5 to 0 eV": 1.07, "−0.3 to 0 eV": 0.62, "0 to 0.3 eV": 0.48, "0 to 1.5 eV": 0.23}, "shares_at_the_fermi_level_percent": {"Se 4p": 39, "Ni 3d": 31, "Ir 5d": 25, "the rest": 5}, "states_at_the_fermi_level_per_eV_per_atom_of_its_element": {"Ni 3d": 1.12, "Ir 5d": 0.46, "Se 4p": 0.36}}, "structure": {"origin_choice": 2, "cell": {"a": 10.207}, "sites": [["Ni", "8a", 0.125, 0.125, 0.125], ["Ir", "16d", 0.5, 0.5, 0.5], ["Se", "32e", 0.2561, 0.2561, 0.2561]], "relaxed_in": "r²SCAN", "starting_structure": "a guess, made by putting other elements into a structure that a learned potential had relaxed, and scaling its cell"}, "ground_state": {"method": "r²SCAN", "program": "our DFT code", "energy_above_hull_meV_per_atom": 26, "magnetic_order": "none"}, "notes_on_the_results": {"notes": ["Within 1.5 eV of the Fermi level the density of states, per eV and atom and averaged over about 0.1 eV, is highest (2.48) at −1.45 eV. It stays above half of that from −2.08 to −1.23 eV, which reaches beyond those 1.5 eV. Unaveraged, it is under 0.002, as in a gap or a very light band, from about +0.48 to +1.23 eV."]}, "run_times": {"this_property": ["Our DFT code, r²SCAN single point with density of states (14 atoms, 6×6×6 k-mesh, 11×11×11 k-mesh for the density of states): 10 s on 16 vCPUs (AMD EPYC)."]}}